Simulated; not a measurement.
{"formula": "Cs2LiTiSb2", "space_group": "Ibam", "property": "Bader charges", "method": {"name": "r²SCAN+rVV10, with Bader's analysis of the density", "program": "our DFT code", "known_error": "In our tests on over 100 crystals, our DFT code's and VASP's mean charges of an element differed by 0.01 e in the median, and by about 0.3 e at most, in perchlorates, where our DFT code's match a calculation with all the electrons."}, "notes": ["A Bader charge is not an oxidation state: in a salt it's usually smaller, and in an alloy it also counts how the atoms share the space.", "Our own script averages the atoms' charges, and gives any maximum of the density on a bond between two like atoms of a non-metal or metalloid to those atoms.", "The values leave out spin–orbit coupling.", "The remaining notes are on the crystal's structure and ground state.", "Without a U, the gap in r²SCAN+rVV10 of a compound with moments on an open d shell can be several times too narrow.", "r²SCAN+rVV10 can choose the wrong magnetic order, or give one to a crystal that really has none."], "structure": {"cell": {"a": 7.011, "b": 17.256, "c": 6.854}, "sites": [["Cs", "8j", 0.2232, 0.1789, 0], ["Li", "4a", 0, 0, 0.25], ["Ti", "4b", 0.5, 0, 0.25], ["Sb", "8j", 0.2287, 0.4157, 0]], "relaxed_in": "r²SCAN+rVV10", "starting_structure": "a guess, made by putting other elements into another crystal's structure, and relaxing or resizing it with learned potentials"}, "values": {"mean_charges_e": {"Cs": 0.68, "Li": 0.87, "Ti": 1.24, "Sb": -1.74}, "mean_basin_volumes_Å3": {"Cs": 40.7, "Li": 4.3, "Ti": 14.8, "Sb": 53.4}}, "ground_state": {"method": "r²SCAN+rVV10", "program": "our DFT code", "energy_above_hull_meV_per_atom": 0, "magnetic_order": "antiferromagnetic"}, "run_times": {"this_property": ["Our DFT code, r²SCAN+rVV10 single point with Bader charges (24 atoms, 64 k-points, spin-polarised): 2.2 min on 16 vCPUs (Intel Xeon)."]}}